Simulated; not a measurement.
{"formula": "FrScO2", "space_group": "Pna2_1", "property": "band gap", "method": {"name": "HSE06, without phonons or spin–orbit coupling, but for the values that name the coupling", "program": "dft", "known_error": "In our tests on crystals other than halides to which it gave 4 to 6 eV, HSE06 missed 14 measured band gaps by 0.4 eV on average, nearly always too narrow, and 28 edges of absorption by as much, either way."}, "notes": ["The change that spin–orbit coupling makes to the gap is from HSE06 made self-consistent with it.", "The remaining notes are on the crystal's structure and ground state.", "Rough estimates, from structures that learned potentials relaxed, put some other structures of this formula higher, and DFT didn't calculate them.", "Nearly all the compounds of Fr from which the hull is built are copies of like elements' compounds, so a missing competing phase is likelier than usual."], "structure": {"cell": {"a": 6.353, "b": 8.659, "c": 6.358}, "sites": [["Fr", "4a", 0.061, 0.1217, 0], ["Sc", "4a", 0.0403, 0.6265, 0.0071], ["O", "4a", 0.0069, 0.533, 0.2889], ["O", "4a", 0.1668, 0.2028, 0.4794]], "relaxed_in": "r²SCAN", "starting_structure": "a guess, made by putting other elements into another crystal's structure, with its cell estimated from like compounds, by learned potentials and a fit to DFT's volumes"}, "values": {"band_gap_eV": 4.61, "gap_type": "direct", "valence_top_at": "Γ", "conduction_bottom_at": "Γ", "least_direct_gap_eV": 4.61, "band_gap_with_spin_orbit_eV": 4.6, "least_direct_gap_with_spin_orbit_eV": 4.6}, "ground_state": {"method": "r²SCAN", "program": "dft", "energy_above_hull_meV_per_atom": 0, "band_gap_eV": 3.9, "band_gap_with_spin_orbit_eV": 3.9, "magnetic_order": "none"}, "run_times": {"this_property": ["HSE06 single point with band energies (16 atoms, 3×3×3 k-mesh, bands at 8 k-points): 25 s on 32 vCPUs (Intel Xeon).", "HSE06 single point (16 atoms, 18 k-points): 21 s on 16 vCPUs (Intel Xeon).", "HSE06+SOC single point (16 atoms, 18 k-points): 9.1 min on 32 vCPUs (Intel Xeon).", "Together these used 5.1 vCPU-hours."]}}